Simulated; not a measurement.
{"series": "Local modes of Fe_i–H_i in silicon, by charge", "what_changes": "the charge", "about": "These values are gathered from the members' own records, and the series may have further members that aren't given here. A pair of members is compared in the methods that have both. The methods disagree on it if two put it in opposite orders, each by more than any stated margin, and it's otherwise too close to tell if one is within that margin. Signs are counted likewise. A percentage is null where the mean size is within the margin. Agreement between methods doesn't show that they're right.", "quantities": [{"quantity": "the harmonic wavenumber of the highest local vibrational mode of the defect's light atoms and their neighbours, in cm⁻¹", "methods_and_checks": ["Plane-wave PAW DFT in VASP, by finite displacements, in cells of 64 to 224 sites. Each method relaxes the defect itself, on one fixed lattice. A mode counts as local only outside the host's phonon bands, so a defect with none may still vibrate faster than one whose mode lies in a gap between them. Another method's value is for the mode that is highest in r²SCAN, though it may not be that method's own highest. It's r²SCAN's value times their ratio, which may be from a smaller cell or fewer k-points. A small v is a vacancy. For modes of H, r²SCAN passed a check against 43 measured lines, mostly stretches, in Si, Ge, III–V and II–VI compounds and oxides. Taking the anharmonic fundamental where one is given, it was 3.3% off on average and 12% at worst, and its changes between defects in one host were 15% off, with the right sign in all 61 that were over 3%. Ten of those stretches have only a harmonic value, which was 5% too high on average. With the same anharmonic shifts, HSE06 was about 4% off (mostly too high), PBEsol 6% (mostly too low) and RPBE 3%."], "members": [{"member": "+1", "note": "In r²SCAN it lies 170% above the host's phonon bands. The light atom with the largest share is H (98%), which is nearest to Si at 1.64 Å and Si at 1.68 Å.", "r²SCAN": 1400.0, "HSE06": 1431.0, "PBEsol": 1269.0, "RPBE": 1308.0}, {"member": "+2", "note": "In r²SCAN it lies 288% above the host's phonon bands. The light atom with the largest share is H (99%), which is nearest to Si at 1.59 Å and Si at 1.60 Å.", "r²SCAN": 2014.0, "HSE06": 2033.0, "PBEsol": 1904.0, "RPBE": 1952.0}], "agreement": {"margin": 10.0, "all methods": {"on_each_member's_sign": {"agree": 2, "disagree": 0}, "on_each_pair's_order": {"agree": 1, "disagree": 0}}, "HSE06 against r²SCAN": {"on_each_member's_sign": {"agree": 2, "disagree": 0}, "on_each_pair's_order": {"agree": 1, "disagree": 0}, "mean_difference": 25.0, "mean_absolute_difference_as_percent_of_the_mean_size": 1.5, "mean_absolute_difference_in_changes_between_members_as_percent_of_their_mean_size": 2.0}, "PBEsol against r²SCAN": {"on_each_member's_sign": {"agree": 2, "disagree": 0}, "on_each_pair's_order": {"agree": 1, "disagree": 0}, "mean_difference": -120.0, "mean_absolute_difference_as_percent_of_the_mean_size": 7.1, "mean_absolute_difference_in_changes_between_members_as_percent_of_their_mean_size": 3.4}, "RPBE against r²SCAN": {"on_each_member's_sign": {"agree": 2, "disagree": 0}, "on_each_pair's_order": {"agree": 1, "disagree": 0}, "mean_difference": -77.0, "mean_absolute_difference_as_percent_of_the_mean_size": 4.5, "mean_absolute_difference_in_changes_between_members_as_percent_of_their_mean_size": 4.9}}}]}